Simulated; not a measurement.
{"formula": "Ti2PtGe2", "space_group": "C2/m", "property": "Bader charges", "method": {"name": "r²SCAN, with Bader's analysis of the density", "program": "our DFT code", "known_error": "In our tests on over 100 crystals, our DFT code's and VASP's mean charges of an element differed by 0.01 e in the median, and by about 0.3 e at most, in perchlorates, where our DFT code's match a calculation with all the electrons."}, "notes": ["Sites are numbered by element in the order of the structure's list, and are given only where an element's atoms differ by 0.05 e or more.", "A Bader charge is not an oxidation state: in a salt it's usually smaller, and in an alloy it also counts how the atoms share the space.", "Our own script averages the atoms' charges, and gives any maximum of the density on a bond between two like atoms of a non-metal or metalloid to those atoms.", "Electrons between the atoms, as in an electride, count as an atom's unless the density has a maximum there.", "The values leave out spin–orbit coupling."], "values": {"mean_charges_e": {"Ti": 1.38, "Pt": -1.55, "Ge": -0.61}, "charges_of_unlike_sites_e": {"Ti1": 1.41, "Ti2": 1.35, "Ge1": -0.12, "Ge2": -1.09}, "mean_basin_volumes_Å3": {"Ti": 11.2, "Pt": 22.0, "Ge": 18.3}}, "structure": {"cell": {"a": 9.713, "b": 3.949, "c": 9.398, "beta": 116.04}, "sites": [["Ti", "4i", 0.011, 0, 0.1848], ["Ti", "4i", 0.175, 0, 0.6019], ["Pt", "4i", 0.2916, 0, 0.1726], ["Ge", "4i", 0.361, 0, 0.942], ["Ge", "4i", 0.447, 0, 0.6071]], "relaxed_in": "r²SCAN", "starting_structure": "a guess, made by putting other elements into a known structure and scaling its cell"}, "ground_state": {"method": "r²SCAN", "program": "our DFT code", "energy_above_hull_meV_per_atom": 177, "magnetic_order": "none"}, "run_times": {"this_property": ["Our DFT code, r²SCAN single point with Bader charges (10 atoms, 540 k-points): 17 s on 16 vCPUs (AMD EPYC)."]}}